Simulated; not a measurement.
{"subject": "Segregation of Zr to the (11-22)[1-100] symmetric tilt boundary of Ru (hcp)", "series": ["Guests at the (11-22)[1-100] symmetric tilt boundary of Ru (hcp), in which the guest changes", "Zr at the grain boundaries of Ru (hcp), in which the boundary changes", "Zr at the (11-22)[1-100] symmetric tilt boundary of hcp metals, in which the host changes"], "method": "Plane-wave PAW r²SCAN, at a cutoff of 450 eV, with no spin–orbit coupling, zero-point energy or entropy. The periodic cell has 176 sites and one guest for every 0.95 nm² of the boundary, 10.1 Å from its images. Its size is fixed, and its second boundary, whose atoms are held, is 12.7 Å away. The learned potential PET-MAD proposed forms at the boundary from 19 starts. r²SCAN relaxed 4 of those forms, mostly the likeliest to be lowest. The perfect crystal, in a cell of 96 sites, was searched likewise. The starts had the guest both on sites and in holes, and an atom that it replaces goes to the perfect crystal. A guest beside a vacancy wasn't tried, and a large one may lie lower there. Relaxations ran to 0.015 eV/Å, looser than the program's default, on 4 k-points with a Gaussian smearing of 0.25 eV. Each energy is a single point on 25 k-points, at a smearing of 0.15 eV, with a search for lower electronic states, extrapolated to no smearing. In those the program solves a few k-points and interpolates to the rest, which isn't its default, and the search's trials take a coarser mesh. The other cells' meshes are about as dense. The other methods are such single points on r²SCAN's lowest structures, scaled to their own volume of Ru: PBEsol (360 eV, lengths × 0.9954) and RPBE (360 eV, lengths × 1.0116). Neighbours are an element's atoms up to 1.25 times as far as its nearest. A segregation energy is a form's energy less that of the guest's lowest form in the perfect crystal, so a negative one means that the boundary binds it. Whether the guest would dissolve or precipitate isn't tested.", "known_errors": "In our tests on 14 cases in metals, twice the area moved the lowest segregation energy by 0.04 eV on average (6% of the mean size, and at most 0.20 eV), and the change in the work of separation by 0.05 eV on average (5% of the mean size, and at most 0.39 eV). Harder searches on other potentials found a form over 0.05 eV lower, in the bulk or at the boundary, in none of 40 random cases, and on the faces in 1 of 40.", "lab_check": "This sort missed its lab check, of segregation energies in metals. Differences between guests' enthalpies in one metal were off by 0.43 eV, or 139% of their measured size. The median of three of our higher-energy boundaries stood for a polycrystal. Ours is the lowest site's energy at 0 K, while a measurement is made hot, and averages over many sites.", "clean_boundary": {"method": "r²SCAN", "crystal": "hcp", "disorientation_deg": 64.8, "energy_J_m2": 0.768, "excess_volume_A": 0.13, "work_of_separation_J_m2": 6.07, "roomiest_hole_radius_A": 2.03, "roomiest_hole_radius_in_the_bulk_A": 1.89, "repeat_in_coincidence_cells": 1, "found_by": "A search of 2,347 trials on interatomic potentials, ranked by the learned PET-MAD, varied the grains' slide, the boundary's number of atoms and its repeat, at the crystal's composition. r²SCAN relaxed the lowest candidates, and this is the lowest of those that ended soundly, or the simplest that ties with it."}, "in_the_perfect_crystal": [{"form": "in place of Ru", "r²SCAN": {"site_without_the_guest": {"neighbours": "12 Ru at a mean 2.67 Å", "Voronoi_volume_A3": 13.5}, "guest_to_neighbours_A": {"Ru": [2.71, 2.71, 2.71, 2.71, 2.71, 2.71, 2.76, 2.76, 2.76, 2.76, 2.76, 2.77]}, "guest_Voronoi_volume_A3": 14.5, "largest_move_of_the_host_A": 0.07, "guest_Bader_charge_e": 1.58}}], "at_the_boundary": [{"form": "in place of Ru, on the plane (the roomiest site)", "such_places_per_nm2": 8.46, "r²SCAN": {"site_without_the_guest": {"neighbours": "12 Ru at a mean 2.71 Å", "Voronoi_volume_A3": 14.2}, "guest_to_neighbours_A": {"Ru": [2.69, 2.77, 2.77, 2.77, 2.77, 2.77, 2.77, 2.77, 2.77, 2.8, 2.83, 2.83]}, "guest_Voronoi_volume_A3": 15.3, "largest_move_of_the_host_A": 0.11, "guest_Bader_charge_e": 1.6, "segregation_energy_eV": -0.58}}, {"form": "in place of Ru, 1.2 Å from the plane", "such_places_per_nm2": 16.92, "r²SCAN": {"site_without_the_guest": {"neighbours": "11 Ru at a mean 2.66 Å", "Voronoi_volume_A3": 13.8}, "guest_to_neighbours_A": {"Ru": [2.54, 2.7, 2.73, 2.73, 2.73, 2.74, 2.75, 2.75, 2.79, 2.8, 2.84]}, "guest_Voronoi_volume_A3": 15.1, "largest_move_of_the_host_A": 0.12, "guest_Bader_charge_e": 1.56, "segregation_energy_eV": -0.29}}, {"form": "in place of Ru, 2.3 Å from the plane", "such_places_per_nm2": 16.92, "r²SCAN": {"site_without_the_guest": {"neighbours": "12 Ru at a mean 2.68 Å", "Voronoi_volume_A3": 13.6}, "guest_to_neighbours_A": {"Ru": [2.7, 2.71, 2.73, 2.73, 2.74, 2.74, 2.75, 2.75, 2.77, 2.79, 2.79, 2.8]}, "guest_Voronoi_volume_A3": 14.7, "largest_move_of_the_host_A": 0.11, "guest_Bader_charge_e": 1.58, "segregation_energy_eV": -0.17}}, {"form": "in place of Ru, 3.5 Å from the plane (the tightest site)", "such_places_per_nm2": 16.92, "r²SCAN": {"site_without_the_guest": {"neighbours": "12 Ru at a mean 2.67 Å", "Voronoi_volume_A3": 13.4}, "guest_to_neighbours_A": {"Ru": [2.69, 2.7, 2.71, 2.71, 2.71, 2.72, 2.74, 2.74, 2.76, 2.77, 2.77, 2.79]}, "guest_Voronoi_volume_A3": 14.4, "largest_move_of_the_host_A": 0.08, "guest_Bader_charge_e": 1.57, "segregation_energy_eV": -0.03}}], "lowest_form": {"segregation_energy_eV": {"r²SCAN": -0.58, "PBEsol": -0.61, "RPBE": -0.55}, "agreement": "The methods agree on the sign. In r²SCAN, PBEsol and RPBE the boundary binds the guest. They span 0.06 eV, or 10% of the largest."}, "cohesion": {"method": "The cell is parted at the weakest cut that was found for the clean boundary (others may be as weak) by 13 Å of vacuum, with a dipole correction, and relaxed. The change in the work of separation is the guest's energy on the faces less that in its lowest form at the boundary (Rice and Wang's measure), so a positive one strengthens it and a negative one embrittles it. This is ideal brittle parting, with no plasticity, and it matters only as far as the guest gathers there. r²SCAN relaxed 3 of the potential's forms on the faces.", "lab_check": "This sort passed its lab check, of the sign of a guest's effect on cohesion in metals. Most of those measurements are loose, and the size of the change is unchecked.", "doubts": ["Some of these results are doubtful; see the notes after them."], "with_the_guest_in_its_lowest_form_on_or_just_under_either_face": {"form": "in place of Ru, 0.3 Å beyond the outermost plane of a face", "r²SCAN": {"site_without_the_guest": {"neighbours": "7 Ru at a mean 2.61 Å"}, "guest_off_that_site_A": 0.38, "guest_to_neighbours_A": {"Ru": [2.65, 2.66, 2.77, 2.81, 2.86, 2.86, 2.92]}, "largest_move_of_the_host_A": 0.09, "guest_Bader_charge_e": 1.42, "change_in_work_function_eV": -0.35, "segregation_energy_eV": -1.58}, "change_in_work_of_separation_eV_per_guest": {"r²SCAN": -0.99, "PBEsol": -1.1, "RPBE": -0.8}, "at_this_coverage": {"r²SCAN": {"J_m2": -0.17, "percent_of_the_clean_work": -2.8}}, "agreement": "The methods agree on the sign. In r²SCAN, PBEsol and RPBE it lowers the work of separation of the boundary. They span 0.30 eV, or 27% of the largest."}, "with_the_guest_left_where_that_cut_finds_it": "the same form", "notes_on_the_results": {"doubts": ["In r²SCAN, on the faces, the cell without the guest is magnetic, which may be an artefact."]}}, "structure": {"about": "The lowest form at the boundary, relaxed in r²SCAN, in Å, from the guest outwards. The boundary is normal to z.", "cell": [[9.367, 5.048, 0.0], [0.0, 10.095, 0.0], [0.0, 0.0, 25.381]], "atoms": "Zr 0.00 0.00 0.00; Ru -0.91 -2.54 0.00; Ru 2.36 -0.66 -1.28; Ru -0.03 -1.40 2.39; Ru -0.03 -1.40 -2.39; Ru 1.55 1.91 1.27; Ru 2.37 -0.66 1.28; Ru 1.55 1.91 -1.27; Ru -0.86 1.17 2.36; Ru -0.86 1.17 -2.36; Ru -0.84 2.67 0.00; Ru -2.44 -0.67 1.26; Ru -2.44 -0.67 -1.26; Ru 1.50 -3.16 1.25; Ru 1.50 -3.16 -1.25; Ru 1.51 0.44 3.49; Ru 1.51 0.44 -3.49; Ru -3.16 1.87 -1.25; Ru -3.16 1.87 1.25; Ru -0.03 3.67 2.32; Ru -0.03 3.67 -2.32; Ru 3.85 -2.45 0.00; Ru -0.84 -3.90 -2.33; Ru -0.84 -3.90 2.33; Ru 3.85 2.61 0.00; Ru 3.84 1.17 -2.34; Ru 3.84 1.17 2.35; Ru 4.65 0.07 0.00; Ru -3.20 -3.18 1.26; Ru -3.20 -3.18 -1.26; Ru 2.30 -2.08 3.52; Ru 2.30 -2.08 -3.52; Ru -0.83 -0.27 4.64; Ru -0.83 -0.27 -4.64; Ru -2.38 -2.08 3.51; Ru -2.38 -2.08 -3.51; Ru -3.17 0.45 -3.51; Ru -3.18 0.45 3.51; Ru -0.01 -4.96 0.00; Ru 2.31 4.43 -1.25; Ru 2.32 4.43 1.25; Ru 2.30 2.98 3.52; Ru 2.30 2.98 -3.52; Ru -0.04 2.25 4.64; Ru -0.04 2.25 -4.64; Ru -2.39 2.97 3.51; Ru -2.39 2.97 -3.51; Ru 4.67 -1.36 2.33; Ru 4.67 -1.36 -2.33; Ru -0.05 -2.81 4.63; Ru -0.05 -2.81 -4.64; Ru 3.86 -0.28 4.63; Ru 3.86 -0.28 -4.63; Ru 1.51 -1.01 5.79; Ru 1.51 -1.01 -5.79; Ru -2.38 -5.69 1.25; Ru -2.38 -5.69 -1.26; Ru 4.65 3.69 2.34; Ru 4.65 3.69 -2.34; Ru 2.29 1.51 5.79; Ru 2.29 1.51 -5.79; Ru -2.39 1.51 5.79; Ru -2.39 1.51 -5.79; Ru -3.17 -4.61 3.52; Ru -3.17 -4.61 -3.52; Ru -3.17 -1.01 5.79; Ru -3.17 -1.01 -5.79; Ru 1.51 5.49 3.51; Ru 1.51 5.49 -3.51; Ru 4.63 2.25 4.64; Ru 4.63 2.24 -4.64; Ru 4.65 5.14 0.00; Ru -0.05 0.80 6.91; Ru -0.05 0.80 -6.92; Ru -0.83 -5.33 4.63; Ru -0.83 -5.33 -4.64; Ru 2.30 -3.54 5.79; Ru 2.29 -3.54 -5.80; Ru -0.83 -1.73 6.92; Ru -0.83 -1.73 -6.92; Ru -2.39 -3.54 5.80; Ru -2.39 -3.54 -5.80; Ru 1.51 4.03 5.79; Ru 1.51 4.03 -5.79; Ru 3.84 6.22 2.33; Ru 3.84 6.22 -2.33; Ru 3.85 4.77 4.64; Ru 3.86 4.77 -4.64; Ru -0.83 3.32 6.92; Ru -0.83 3.32 -6.92; Ru 3.85 -1.73 6.91; Ru 3.85 -1.73 -6.91; Ru -0.05 -4.25 6.91; Ru -0.05 -4.25 -6.92; Ru 4.64 0.80 6.91; Ru 4.64 0.80 -6.92; Ru 2.29 0.06 8.07; Ru 2.29 0.06 -8.07; Ru -2.39 0.06 8.07; Ru -2.39 0.06 -8.07; Ru 1.51 -2.46 8.07; Ru 1.51 -2.46 -8.07; Ru 3.85 3.32 6.91; Ru 3.85 3.32 -6.92; Ru 1.51 2.58 8.07; Ru 1.51 2.59 -8.07; Ru -3.17 -6.06 5.79; Ru -3.17 -6.06 -5.79; Ru -3.17 -2.46 8.07; Ru -3.17 -2.46 -8.07; Ru -3.17 2.58 8.07; Ru -3.17 2.58 -8.07; Ru -0.05 -0.66 9.19; Ru -0.05 -0.66 -9.19; Ru -0.83 1.86 9.19; Ru -0.84 1.86 -9.19; Ru -0.83 -3.18 9.19; Ru -0.83 -3.18 -9.19; Ru -2.39 -4.98 8.07; Ru -2.39 -4.99 -8.07; Ru 4.64 7.29 -4.64; Ru 4.64 7.29 4.63; Ru 2.29 5.11 8.07; Ru 2.29 5.11 -8.07; Ru 3.85 1.87 9.19; Ru 3.85 1.86 -9.19; Ru 4.64 5.85 6.91; Ru 4.64 5.85 -6.92; Ru -0.04 4.39 9.19; Ru -0.05 4.39 -9.19; Ru 4.64 -0.66 9.19; Ru 4.64 -0.66 -9.19; Ru 1.49 1.14 10.37; Ru 1.49 1.14 -10.37; Ru 2.31 -1.38 10.37; Ru 2.31 -1.38 -10.37; Ru -2.37 -1.38 10.37; Ru -2.37 -1.38 -10.37; Ru -3.19 1.14 10.37; Ru -3.19 1.14 -10.37; Ru 1.49 -3.91 10.37; Ru 1.49 -3.91 -10.37; Ru 4.64 4.39 9.19; Ru 4.64 4.39 -9.19; Ru 2.31 3.67 10.37; Ru 2.31 3.66 -10.37; Ru -2.37 3.67 10.37; Ru -2.37 3.67 -10.37; Ru -0.84 0.43 11.44; Ru -0.84 0.43 -11.44; Ru -3.19 -3.91 10.37; Ru -3.19 -3.91 -10.37; Ru -0.04 -2.09 11.44; Ru -0.04 -2.09 -11.44; Ru -0.04 2.96 11.44; Ru -0.04 2.96 -11.44; Ru 3.84 0.43 11.44; Ru 3.84 0.43 -11.44; Ru 3.85 6.91 9.19; Ru 3.85 6.91 -9.19; Ru -0.84 -4.62 11.44; Ru -0.84 -4.62 -11.44; Ru 4.65 -2.09 11.44; Ru 4.65 -2.09 -11.44; Ru 4.65 2.96 11.44; Ru 4.65 2.96 -11.44; Ru 1.49 -0.30 12.69; Ru -3.19 -0.30 12.69; Ru 2.31 2.22 12.69; Ru -2.37 2.22 12.69; Ru 2.31 -2.82 12.69; Ru -2.37 -2.82 12.69; Ru 3.84 5.48 11.44; Ru 3.84 5.48 -11.44; Ru 1.49 4.75 12.69; Ru -3.19 -5.35 12.69"}, "run_times": ["relaxations with the learned potential PET-MAD, which propose the guest's sites, 3 runs (96 to 176 atoms): 87 to 301 s each on 16 vCPUs (AMD EPYC, Intel Xeon).", "r²SCAN relaxation, 5 runs (96 to 176 atoms): 79 to 1,320 s each on 8 vCPUs (AMD EPYC, Intel Xeon).", "r²SCAN single point, with a search for lower electronic states, in the DFT code, 2 runs (96 atoms): 659 to 694 s each on 8 vCPUs (AMD EPYC).", "PBEsol stresses of the perfect crystal, for its lattice, in the DFT code (2 atoms): 13 s on 16 vCPUs (AMD EPYC).", "PBEsol single point, with a search for lower electronic states, in the DFT code, 2 runs (96 atoms): 295 to 982 s each on 8 vCPUs (AMD EPYC, Intel Xeon).", "RPBE stresses of the perfect crystal, for its lattice, in the DFT code (2 atoms): 13 s on 16 vCPUs (AMD EPYC).", "RPBE single point, with a search for lower electronic states, in the DFT code, 2 runs (96 atoms): 255 to 483 s each on 8 vCPUs (AMD EPYC).", "r²SCAN relaxation, 5 runs (176 atoms): 220 to 749 s each on 16 vCPUs (AMD EPYC, Intel Xeon, Intel Xeon 6975P-C).", "r²SCAN single point, with a search for lower electronic states, in the DFT code, 2 runs (176 atoms): 58 to 324 s each on one H200.", "r²SCAN single point, with a search for lower electronic states, in the DFT code, 4 runs (176 atoms): 1,314 to 2,472 s each on 16 vCPUs (AMD EPYC, Intel Xeon).", "PBEsol single point, with a search for lower electronic states, in the DFT code (176 atoms): 1,398 s on 16 vCPUs (AMD EPYC 9755).", "PBEsol single point, with a search for lower electronic states, in the DFT code, 2 runs (176 atoms): 25 to 26 s each on one H200.", "RPBE single point, with a search for lower electronic states, in the DFT code (176 atoms): 847 s on 16 vCPUs (Intel Xeon 6975P-C).", "RPBE single point, with a search for lower electronic states, in the DFT code, 2 runs (176 atoms): 29 to 32 s each on one H200.", "r²SCAN relaxation, in which at least one calculation stopped for want of memory, 4 runs: 288 to 8,146 s each on 16 vCPUs (AMD EPYC, Intel Xeon).", "r²SCAN relaxation (176 atoms): 170 s on one H200.", "r²SCAN relaxation, 2 runs (176 atoms): 150 to 225 s each on one H100.", "r²SCAN relaxation, 2 runs (176 to 177 atoms): 3,923 to 4,088 s each on 32 vCPUs (AMD EPYC).", "r²SCAN single point, with a search for lower electronic states, in the DFT code (176 atoms): 118 s on one H100.", "PBEsol single point, with a search for lower electronic states, in the DFT code (176 atoms): 41 s on one H100.", "RPBE single point, with a search for lower electronic states, in the DFT code (176 atoms): 42 s on one H100."]}